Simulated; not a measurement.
{"reaction": "RuH2(PF3)3 + H2 → RuH4(PF3)3", "what": "Oxidative addition in the gas: the metal inserts into the H–H bond of H2.", "about": "One reaction of two uncharged molecules in the gas. The first is a precursor for atomic layer or chemical vapour deposition, a fragment of one or the product of its earlier exchanges, and the other a co-reactant, etchant, by-product or radical that it may meet. Such reactions run where doses overlap, and are only analogues of those on a surface. The reaction was listed by rule, so the same pair may react faster in another way, and its molecules may never have been made. Each is taken as a monomer, though some, such as BH3 and many of Al's, dimerise. Formulas show which atoms are joined, and no multiple bonds.", "method": {"program": "PySCF 2.15.1, in Gaussian basis sets with density fitting. Elements beyond Kr have scalar-relativistic core potentials, and lighter ones no relativity.", "search": "The learned potential OrbMol-v2 searched each molecule's shapes, conformers and spins. It sought the path from random guesses with the bonds half made, and by drawing the free molecules together, and followed each saddle down on both sides. Isomers of one complex are taken to interconvert freely.", "structures": "The lowest few forms of each molecule and the lowest path's saddles were relaxed in ωB97X-D3(BJ), in def2-TZVP with def2-SVP on C and H. So were that path's intermediates, and the reactants' complex and the deepest one where the potential binds them by over 34 kJ/mol, in one whole spin. That functional also gave the harmonic vibrations (by finite differences), the dipoles, the Mayer bond orders and the Hirshfeld charges, whose free atoms are spherical, spin-restricted Hartree–Fock ones. A structure that is marked as repeated is ωB97X-V's instead, as are its vibrations.", "energies": "Single points on those structures in def2-TZVPD, with no counterpoise correction. ωB97M-V is the main method, and each molecule has the spin that is lowest in it. Open shells are unrestricted, and so is a singlet saddle, pair's complex or molecule with a partly filled d shell, where ωB97X-D3(BJ) finds that lower. Those states were tested for stability only in that functional, from which the others start. The d⁰ molecules of Cr, Ru and Os were tested too, unless a doubt says otherwise, but are taken as open shells only where all four functionals prefer that by 8 kJ/mol or more, since exact exchange favours it. Other singlet molecules are restricted and untested. r²SCAN has no exact exchange, and usually puts barriers too low. Spin–orbit coupling is left out, but for the levels of free O, OH and halogen atoms, which are from separate first-order PBE0 runs in our DFT code.", "thermal_terms": "Ideal gases at 1 bar, of rigid rotors with unscaled harmonic vibrations, each in one conformer. The entropy of modes under about 100 cm⁻¹ is damped by Grimme's formula. All the methods share these terms.", "rates": "Transition-state theory from the free reactants over each saddle, with Eckart's tunnelling. That is in series with their meeting, as hard spheres 5 Å across, and with the products' parting, by detailed balance with such a meeting (or for a single product, with its falling apart at kT/h). They're forward rates, in the limit of high pressure, with any complex in a steady state. An error of 10 kJ/mol changes one eightfold at 300 °C. The shared entropies' error can be tenfold too, and isn't in the spread."}, "known_errors": ["Against measurements on small molecules, ωB97M-V missed three of our five marks. Its reaction enthalpies are off by 7 kJ/mol on average (8%) in 27 cases with no transition metal, which passed, and by 20 (24%) in 14 with one, which missed. Its 16 rates of abstraction are off threefold on average, which passed. Its 12 other rates are off twentyfold, and their changes between like cases by 106%, which missed. The worst are its only two of transition metals: Ti(NMe2)4 with NH3 is ten million times too slow, for no known reason, and Fe(CO)4 with H2, which changes spin, 20,000 times too fast. Its 20 activation energies are off by 7 kJ/mol (42%), which missed. In that order CCSD(T), which lacks that Ti case, is off by 6%, 16%, elevenfold, eightfold and 21%. Four more cases have no calculated rate. Nearly all the rates are of silanes and germanes, and none is of Mo, W, Ru, Rh or Ir, nor of an exchange between centres, a silylation, an addition to an oxo or a transfer of O.", "In 47 random cases with a rate, most of them small, a separate search from other random starts gave one over ten times higher in 1 (2%), by 300,000 times, and over ten times lower in 2.", "DFT refines only the potential's lowest saddle for a stage, unless that fails. "], "molecules": {"RuH2(PF3)3": {"spin": "singlet", "charges_e": ["Ru +0.06"], "dipole_D": 1.02, "symmetry_number": 1}, "H2": {"spin": "singlet", "reacting_bonds": ["H–H 0.76 Å, order 1.00"], "dipole_D": 0.0, "symmetry_number": 2}, "RuH4(PF3)3": {"spin": "singlet", "reacting_bonds": ["Ru–H 1.64 Å, order 0.76", "Ru–H 1.62 Å, order 0.82"], "charges_e": ["Ru +0.02"], "dipole_D": 0.34, "symmetry_number": 2}}, "the_parted_bond_in_the_product": "H–H 1.90 Å, order 0.05", "reaction_enthalpy_at_298_K_kJ_mol": {"ωB97M-V": -63.5, "PW6B95-D3(BJ)": -41.5, "PBE0-D3(BJ)": -62.4, "r²SCAN-D4": -68.1, "range": "26.6 kJ/mol, 45% of their mean size", "signs": "agree"}, "of_which_zero_point_kJ_mol": 12.5, "reaction_entropy_at_298_K_J_mol_K": -126.4, "ωB97M-V_reaction_free_energy_at_1_bar_kJ_mol": {"100 °C": -16.2, "200 °C": -3.2, "300 °C": 9.9, "400 °C": 23.0}, "paths": [{"whole_spin": "singlet", "tries": 128, "path": "The lowest found. A lower one may exist.", "stages": [{"repeated": "So it was repeated in ωB97X-V, which gave any structure and vibrations here.", "no_barrier": "On the potential the free reactants can fall together into an intermediate with both the old and the new bonds with no barrier. ωB97X-V single points at 20 places on that approach, from +5 to -95 kJ/mol over those molecules in their lowest spins (with the zero of the first run), show none over 4 kJ/mol, though one between two of them wouldn't show, and that functional and basis tend to bind more than ωB97M-V does."}, {"saddle_between": "an intermediate with both the old and the new bonds and the product, by descents in DFT", "imaginary_mode_cm-1": "53i", "enthalpy_over_the_free_reactants_at_298_K_kJ_mol": {"ωB97M-V": -66.5, "PW6B95-D3(BJ)": -44.7, "PBE0-D3(BJ)": -65.3, "r²SCAN-D4": -70.8, "range": "26.1 kJ/mol, 42% of their mean size", "signs": "agree"}, "of_which_zero_point_kJ_mol": 11.0, "entropy_at_298_K_J_mol_K": -135.6, "parting": ["H–H 1.60 Å, order 0.12"], "forming": ["Ru–H 1.61 Å, order 0.80", "Ru–H 1.62 Å, order 0.76"], "charge_on_the_first_reactants_atoms_e": 0.09, "structure_Å": "Ru 0.00 0.00 0.00; F -3.14 -0.99 -0.32; P -1.69 -1.17 -0.85; F -1.62 -2.72 -0.78; F -1.99 -1.01 -2.37; F 1.64 -2.54 1.23; P 0.59 -1.43 1.57; F -0.48 -2.34 2.25; F 1.26 -0.87 2.86; F -1.46 2.24 -1.90; P -0.08 1.69 -1.43; F 0.59 1.53 -2.82; F 0.57 3.03 -1.00; H 1.59 0.30 -0.04; H 0.63 -0.98 -1.16; H 0.30 1.13 1.10; H -1.20 0.60 0.91"}], "lowest_complexes_found": [{"what": "an intermediate with both the old and the new bonds", "enthalpy_over_the_free_reactants_at_298_K_kJ_mol": {"ωB97M-V": -91.1, "PW6B95-D3(BJ)": -76.2, "PBE0-D3(BJ)": -90.1, "r²SCAN-D4": -90.4, "range": "14.9 kJ/mol, 17% of their mean size", "signs": "agree"}, "entropy_at_298_K_J_mol_K": -117.5, "parting": ["H–H 0.86 Å, order 0.63"], "forming": ["Ru–H 1.77 Å, order 0.33", "Ru–H 1.76 Å, order 0.35"], "charge_on_the_first_reactants_atoms_e": -0.04}]}], "rates": {"°C": [100, 200, 300, 400], "log10_rate_constant_cm3_per_molecule_and_s": {"ωB97M-V": [-8.8, -8.8, -8.7, -8.8], "PW6B95-D3(BJ)": [-8.8, -9.0, -9.4, -9.8], "PBE0-D3(BJ)": [-8.8, -8.8, -8.7, -8.8], "r²SCAN-D4": [-8.8, -8.8, -8.7, -8.7], "range": [0.0, 0.2, 0.7, 1.1]}, "ωB97M-V_log10_chance_per_collision": [0.0, 0.0, 0.0, -0.1], "ωB97M-V_limited_at_300_°C_by": "the reactants' meeting, so this is only a ceiling, and the need to line up can make the real rate far lower", "ωB97M-V_tunnelling_factor_at_the_highest_saddle": [1.0, 1.0, 1.0, 1.0]}, "doubts": ["A single product has to lose its energy in collisions, so at a reactor's low pressure the rate can be far lower, or the product may fall apart in another way.", "Some of these results are doubtful; see the notes after them."], "notes_on_the_results": {"doubts": ["In ωB97X-D3(BJ) RuH4(PF3)3 has a singlet form at least 23 kJ/mol lower, in which a new H–H bond has formed, so it may not last.", "Its highest saddle lies below the free reactants in electronic energy, where transition-state theory overstates the rate."]}, "run_times": ["search over shapes, conformers and spins, with the learned potential OrbMol-v2, 3 runs (2 to 17 atoms): 12 to 56 s each on 4 vCPUs (Intel Xeon).", "ωB97X-D3(BJ) relaxations and vibrations, and single points in four functionals, in PySCF, 2 runs (15 to 17 atoms): 2,512 to 3,120 s each on 32 vCPUs (AMD EPYC, Intel Xeon).", "ωB97X-D3(BJ) relaxations and vibrations, and single points in four functionals, in PySCF (2 atoms): 8 s on 4 vCPUs (AMD EPYC).", "search for a reaction's path, with the learned potential OrbMol-v2, 2 runs (17 atoms): 419 to 559 s each on 16 vCPUs (AMD EPYC).", "ωB97X-D3(BJ) single points along a path, and a saddle search from its top, in PySCF (17 atoms): 16,250 s on 32 vCPUs (Intel Xeon).", "ωB97X-V single points along a path, in PySCF (17 atoms): 2,608 s on 32 vCPUs (Intel Xeon).", "ωB97X-D3(BJ) saddle search and vibrations, and single points in four functionals, in PySCF (17 atoms): 5,903 s on 32 vCPUs (Intel Xeon).", "ωB97X-D3(BJ) relaxation of a complex, its vibrations, and single points in four functionals, in PySCF (17 atoms): 2,503 s on 32 vCPUs (AMD EPYC)."]}